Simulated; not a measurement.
{"series": "Reactions of MoCl4 in the gas: exchange at Mo–Cl", "what_changes": "the other molecule", "about": "These values are gathered from the members' own records, and the series may have further members that aren't given here. A pair of members is compared in the methods that have both. The methods disagree on it if two put it in opposite orders, each by more than any stated margin, and it's otherwise too close to tell if one is within that margin. Signs are counted likewise. A percentage is null where the mean size is within the margin. Agreement between methods doesn't show that they're right.", "quantities": [{"quantity": "the reaction's enthalpy at 298 K, in kJ/mol", "methods_and_checks": ["Single points in def2-TZVPD in PySCF, on ωB97X-D3(BJ) structures (or in a few cases ωB97X-V's) that the learned potential OrbMol-v2 proposed, with harmonic thermal terms. Each is one reaction of free molecules in the gas, which was listed by rule, and the pair may react faster in another way. Against measurements on small molecules, ωB97M-V missed three of our five marks. Its reaction enthalpies are off by 7 kJ/mol on average (8%) in 27 cases with no transition metal, which passed, and by 20 (24%) in 14 with one, which missed. Its 16 rates of abstraction are off threefold on average, which passed. Its 12 other rates are off twentyfold, and their changes between like cases by 106%, which missed. The worst are its only two of transition metals: Ti(NMe2)4 with NH3 is ten million times too slow, for no known reason, and Fe(CO)4 with H2, which changes spin, 20,000 times too fast. Its 20 activation energies are off by 7 kJ/mol (42%), which missed. In that order CCSD(T), which lacks that Ti case, is off by 6%, 16%, elevenfold, eightfold and 21%. Four more cases have no calculated rate. Nearly all the rates are of silanes and germanes, and none is of Mo, W, Ru, Rh or Ir, nor of an exchange between centres, a silylation, an addition to an oxo or a transfer of O."], "members": [{"member": "MoCl4 + (CH3)2NNH2 → Mo(CH3N(CH3)NH)Cl3 + HCl (MoCl4 as a triplet) (Mo(CH3N(CH3)NH)Cl3 as a triplet)", "note": "Its own record has doubts.", "ωB97M-V": -28.9, "PW6B95-D3(BJ)": -21.3, "PBE0-D3(BJ)": -22.2, "r²SCAN-D4": -17.2}, {"member": "MoCl4 + (CH3)3CNH2 → Mo((CH3)3CNH)Cl3 + HCl (MoCl4 as a triplet) (Mo((CH3)3CNH)Cl3 as a triplet)", "ωB97M-V": 4.9, "PW6B95-D3(BJ)": 11.1, "PBE0-D3(BJ)": 8.0, "r²SCAN-D4": 13.2}, {"member": "MoCl4 + Al(C2H5)3 → Mo(C2H5)Cl3 + Al(C2H5)2Cl (MoCl4 as a triplet) (Mo(C2H5)Cl3 as a triplet)", "note": "Its own record has doubts.", "ωB97M-V": -82.6, "PW6B95-D3(BJ)": -77.6, "PBE0-D3(BJ)": -79.6, "r²SCAN-D4": -77.8}, {"member": "MoCl4 + Al(CH3)3 → Mo(CH3)Cl3 + Al(CH3)2Cl (MoCl4 as a triplet) (Mo(CH3)Cl3 as a triplet)", "note": "Its own record has doubts.", "ωB97M-V": -65.9, "PW6B95-D3(BJ)": -59.3, "PBE0-D3(BJ)": -61.5, "r²SCAN-D4": -59.6}, {"member": "MoCl4 + Al(N(CH3)2)3 → Mo(N(CH3)2)Cl3 + Al(N(CH3)2)2Cl (MoCl4 as a triplet) (Mo(N(CH3)2)Cl3 as a triplet)", "note": "Its own record has doubts.", "ωB97M-V": -73.2, "PW6B95-D3(BJ)": -67.6, "PBE0-D3(BJ)": -73.2, "r²SCAN-D4": -69.4}, {"member": "MoCl4 + AlH(CH3)2 → MoHCl3 + Al(CH3)2Cl (MoCl4 as a triplet) (MoHCl3 as a triplet)", "ωB97M-V": -74.3, "PW6B95-D3(BJ)": -62.6, "PBE0-D3(BJ)": -65.0, "r²SCAN-D4": -62.4}, {"member": "MoCl4 + AlH3 → MoHCl3 + AlH2Cl (MoCl4 as a triplet) (MoHCl3 as a triplet)", "ωB97M-V": -65.0, "PW6B95-D3(BJ)": -53.6, "PBE0-D3(BJ)": -55.5, "r²SCAN-D4": -53.4}, {"member": "MoCl4 + AlI3 → MoCl3I + AlClI2 (MoCl4 as a triplet) (MoCl3I as a triplet)", "ωB97M-V": -16.1, "PW6B95-D3(BJ)": -18.5, "PBE0-D3(BJ)": -16.2, "r²SCAN-D4": -18.6}, {"member": "MoCl4 + BH3 → MoHCl3 + BH2Cl (MoCl4 as a triplet) (MoHCl3 as a triplet)", "ωB97M-V": -0.7, "PW6B95-D3(BJ)": 8.1, "PBE0-D3(BJ)": 4.8, "r²SCAN-D4": 10.6}, {"member": "MoCl4 + CH3C(O)OH → Mo(CH3C(O)O)Cl3 + HCl (MoCl4 as a triplet) (Mo(CH3C(O)O)Cl3 as a triplet)", "ωB97M-V": -7.3, "PW6B95-D3(BJ)": 0.8, "PBE0-D3(BJ)": 3.7, "r²SCAN-D4": -2.9}, {"member": "MoCl4 + CH3CH(CH3)OH → Mo(CH3CH(CH3)O)Cl3 + HCl (MoCl4 as a triplet) (Mo(CH3CH(CH3)O)Cl3 as a triplet)", "note": "Its own record has doubts.", "ωB97M-V": -0.3, "PW6B95-D3(BJ)": 5.3, "PBE0-D3(BJ)": 6.6, "r²SCAN-D4": 4.4}, {"member": "MoCl4 + CH3CH2OH → Mo(CH3CH2O)Cl3 + HCl (MoCl4 as a triplet) (Mo(CH3CH2O)Cl3 as a triplet)", "note": "Its own record has doubts.", "ωB97M-V": 4.4, "PW6B95-D3(BJ)": 10.5, "PBE0-D3(BJ)": 11.3, "r²SCAN-D4": 8.2}, {"member": "MoCl4 + CH3OH → Mo(CH3O)Cl3 + HCl (MoCl4 as a triplet) (Mo(CH3O)Cl3 as a triplet)", "ωB97M-V": 8.7, "PW6B95-D3(BJ)": 16.4, "PBE0-D3(BJ)": 17.0, "r²SCAN-D4": 13.7}, {"member": "MoCl4 + CH3SH → Mo(CH3S)Cl3 + HCl (MoCl4 as a triplet) (Mo(CH3S)Cl3 as a triplet)", "ωB97M-V": 13.6, "PW6B95-D3(BJ)": 10.0, "PBE0-D3(BJ)": 6.2, "r²SCAN-D4": 7.2}, {"member": "MoCl4 + Ga(CH3)3 → Mo(CH3)Cl3 + Ga(CH3)2Cl (MoCl4 as a triplet) (Mo(CH3)Cl3 as a triplet)", "ωB97M-V": -43.3, "PW6B95-D3(BJ)": -38.5, "PBE0-D3(BJ)": -40.6, "r²SCAN-D4": -38.2}, {"member": "MoCl4 + GeH4 → MoHCl3 + GeH3Cl (MoCl4 as a triplet) (MoHCl3 as a triplet)", "ωB97M-V": 32.6, "PW6B95-D3(BJ)": 43.3, "PBE0-D3(BJ)": 41.3, "r²SCAN-D4": 48.6}, {"member": "MoCl4 + H2O2 → Mo(OOH)Cl3 + HCl (MoCl4 as a triplet) (Mo(OOH)Cl3 as a triplet)", "ωB97M-V": -7.0, "PW6B95-D3(BJ)": 0.5, "PBE0-D3(BJ)": 1.6, "r²SCAN-D4": -12.0}, {"member": "MoCl4 + HBr → MoBrCl3 + HCl (MoCl4 as a triplet) (MoBrCl3 as a triplet)", "ωB97M-V": -5.9, "PW6B95-D3(BJ)": -8.4, "PBE0-D3(BJ)": -8.2, "r²SCAN-D4": -6.3}, {"member": "MoCl4 + HCOOH → Mo(HCOO)Cl3 + HCl (MoCl4 as a triplet) (Mo(HCOO)Cl3 as a triplet)", "ωB97M-V": 7.7, "PW6B95-D3(BJ)": 15.9, "PBE0-D3(BJ)": 19.3, "r²SCAN-D4": 12.1}, {"member": "MoCl4 + HI → MoCl3I + HCl (MoCl4 as a triplet) (MoCl3I as a triplet)", "ωB97M-V": -4.1, "PW6B95-D3(BJ)": -10.6, "PBE0-D3(BJ)": -10.6, "r²SCAN-D4": -6.8}, {"member": "MoCl4 + HN(CH3)2 → Mo(N(CH3)2)Cl3 + HCl (MoCl4 as a triplet) (Mo(N(CH3)2)Cl3 as a triplet)", "ωB97M-V": 7.5, "PW6B95-D3(BJ)": 14.5, "PBE0-D3(BJ)": 10.5, "r²SCAN-D4": 13.2}, {"member": "MoCl4 + N2H4 → Mo(NH2NH)Cl3 + HCl (MoCl4 as a triplet) (Mo(NH2NH)Cl3 as a triplet)", "note": "Its own record has doubts.", "ωB97M-V": -15.6, "PW6B95-D3(BJ)": -7.7, "PBE0-D3(BJ)": -9.5, "r²SCAN-D4": -7.4}, {"member": "MoCl4 + PH3 → Mo(PH2)Cl3 + HCl (MoCl4 as a triplet) (Mo(PH2)Cl3 as a triplet)", "ωB97M-V": 63.0, "PW6B95-D3(BJ)": 63.3, "PBE0-D3(BJ)": 57.3, "r²SCAN-D4": 63.7}, {"member": "MoCl4 + Si2Cl6 → Mo(SiCl3)Cl3 + SiCl4 (MoCl4 as a triplet) (Mo(SiCl3)Cl3 as a triplet)", "ωB97M-V": -28.0, "PW6B95-D3(BJ)": -16.9, "PBE0-D3(BJ)": -15.1, "r²SCAN-D4": -11.7}, {"member": "MoCl4 + Si2H6 → Mo(SiH3)Cl3 + SiH3Cl (MoCl4 as a triplet) (Mo(SiH3)Cl3 as a triplet)", "ωB97M-V": -17.9, "PW6B95-D3(BJ)": -5.9, "PBE0-D3(BJ)": -3.8, "r²SCAN-D4": 1.5}, {"member": "MoCl4 + Si2H6 → MoHCl3 + SiH3SiH2Cl (MoCl4 as a triplet) (MoHCl3 as a triplet)", "ωB97M-V": 12.3, "PW6B95-D3(BJ)": 24.5, "PBE0-D3(BJ)": 21.9, "r²SCAN-D4": 28.1}, {"member": "MoCl4 + SiH(CH3)3 → MoHCl3 + SiCl(CH3)3 (MoCl4 as a triplet) (MoHCl3 as a triplet)", "ωB97M-V": -17.8, "PW6B95-D3(BJ)": -3.7, "PBE0-D3(BJ)": -7.5, "r²SCAN-D4": -2.5}, {"member": "MoCl4 + SiH2Cl2 → Mo(SiHCl2)Cl3 + HCl (MoCl4 as a triplet) (Mo(SiHCl2)Cl3 as a triplet)", "ωB97M-V": 69.9, "PW6B95-D3(BJ)": 73.8, "PBE0-D3(BJ)": 67.3, "r²SCAN-D4": 80.6}, {"member": "MoCl4 + SiH2Cl2 → MoHCl3 + SiHCl3 (MoCl4 as a triplet) (MoHCl3 as a triplet)", "ωB97M-V": 3.3, "PW6B95-D3(BJ)": 16.3, "PBE0-D3(BJ)": 13.2, "r²SCAN-D4": 17.5}, {"member": "MoCl4 + SiH2I2 → MoCl3I + SiH2ClI (MoCl4 as a triplet) (MoCl3I as a triplet)", "ωB97M-V": -19.6, "PW6B95-D3(BJ)": -22.6, "PBE0-D3(BJ)": -19.7, "r²SCAN-D4": -20.9}, {"member": "MoCl4 + SiH3N(CH3)2 → Mo(N(CH3)2)Cl3 + SiH3Cl (MoCl4 as a triplet) (Mo(N(CH3)2)Cl3 as a triplet)", "note": "Its own record has doubts.", "ωB97M-V": -32.1, "PW6B95-D3(BJ)": -27.7, "PBE0-D3(BJ)": -31.5, "r²SCAN-D4": -29.1}, {"member": "MoCl4 + SiH4 → Mo(SiH3)Cl3 + HCl (MoCl4 as a triplet) (Mo(SiH3)Cl3 as a triplet)", "ωB97M-V": 74.9, "PW6B95-D3(BJ)": 81.0, "PBE0-D3(BJ)": 74.1, "r²SCAN-D4": 87.0}, {"member": "MoCl4 + SiHCl3 → Mo(SiCl3)Cl3 + HCl (MoCl4 as a triplet) (Mo(SiCl3)Cl3 as a triplet)", "ωB97M-V": 67.1, "PW6B95-D3(BJ)": 70.2, "PBE0-D3(BJ)": 63.9, "r²SCAN-D4": 77.7}, {"member": "MoCl4 + Zn(C2H5)2 → Mo(C2H5)Cl3 + Zn(C2H5)Cl (MoCl4 as a triplet) (Mo(C2H5)Cl3 as a triplet)", "note": "Its own record has doubts.", "ωB97M-V": -70.0, "PW6B95-D3(BJ)": -65.4, "PBE0-D3(BJ)": -67.9, "r²SCAN-D4": -63.2}], "agreement": {"margin": 4.0, "all methods": {"on_each_member's_sign": {"agree": 27, "disagree": 0, "too_close_to_tell": 7}, "on_each_pair's_order": {"agree": 477, "disagree": 20, "too_close_to_tell": 64}}, "PW6B95-D3(BJ) against ωB97M-V": {"on_each_member's_sign": {"agree": 28, "disagree": 0, "too_close_to_tell": 6}, "on_each_pair's_order": {"agree": 497, "disagree": 8, "too_close_to_tell": 56}, "mean_difference": 5.98, "mean_absolute_difference_as_percent_of_the_mean_size": 22.9, "mean_absolute_difference_in_changes_between_members_as_percent_of_their_mean_size": 12.4}, "PBE0-D3(BJ) against ωB97M-V": {"on_each_member's_sign": {"agree": 28, "disagree": 0, "too_close_to_tell": 6}, "on_each_pair's_order": {"agree": 492, "disagree": 8, "too_close_to_tell": 61}, "mean_difference": 4.3, "mean_absolute_difference_as_percent_of_the_mean_size": 19.5, "mean_absolute_difference_in_changes_between_members_as_percent_of_their_mean_size": 14.6}, "r²SCAN-D4 against ωB97M-V": {"on_each_member's_sign": {"agree": 28, "disagree": 0, "too_close_to_tell": 6}, "on_each_pair's_order": {"agree": 484, "disagree": 16, "too_close_to_tell": 61}, "mean_difference": 6.87, "mean_absolute_difference_as_percent_of_the_mean_size": 25.8, "mean_absolute_difference_in_changes_between_members_as_percent_of_their_mean_size": 16.4}}}, {"quantity": "the enthalpy of the fastest path's highest saddle over the free reactants at 298 K, in kJ/mol", "methods_and_checks": ["Single points in def2-TZVPD in PySCF, on ωB97X-D3(BJ) structures (or in a few cases ωB97X-V's) that the learned potential OrbMol-v2 proposed, with harmonic thermal terms. Each is one reaction of free molecules in the gas, which was listed by rule, and the pair may react faster in another way. Against measurements on small molecules, ωB97M-V missed three of our five marks. Its reaction enthalpies are off by 7 kJ/mol on average (8%) in 27 cases with no transition metal, which passed, and by 20 (24%) in 14 with one, which missed. Its 16 rates of abstraction are off threefold on average, which passed. Its 12 other rates are off twentyfold, and their changes between like cases by 106%, which missed. The worst are its only two of transition metals: Ti(NMe2)4 with NH3 is ten million times too slow, for no known reason, and Fe(CO)4 with H2, which changes spin, 20,000 times too fast. Its 20 activation energies are off by 7 kJ/mol (42%), which missed. In that order CCSD(T), which lacks that Ti case, is off by 6%, 16%, elevenfold, eightfold and 21%. Four more cases have no calculated rate. Nearly all the rates are of silanes and germanes, and none is of Mo, W, Ru, Rh or Ir, nor of an exchange between centres, a silylation, an addition to an oxo or a transfer of O."], "members": [{"member": "MoCl4 + (CH3)2NNH2 → Mo(CH3N(CH3)NH)Cl3 + HCl (MoCl4 as a triplet) (Mo(CH3N(CH3)NH)Cl3 as a triplet)", "note": "Its own record has doubts.", "ωB97M-V": -34.0, "PW6B95-D3(BJ)": -27.4, "PBE0-D3(BJ)": -33.3, "r²SCAN-D4": -29.6}, {"member": "MoCl4 + (CH3)3CNH2 → Mo((CH3)3CNH)Cl3 + HCl (MoCl4 as a triplet) (Mo((CH3)3CNH)Cl3 as a triplet)", "ωB97M-V": 29.3, "PW6B95-D3(BJ)": 32.3, "PBE0-D3(BJ)": 23.7, "r²SCAN-D4": 27.3}, {"member": "MoCl4 + Al(C2H5)3 → Mo(C2H5)Cl3 + Al(C2H5)2Cl (MoCl4 as a triplet) (Mo(C2H5)Cl3 as a triplet)", "note": "Its own record has doubts.", "ωB97M-V": -106.5, "PW6B95-D3(BJ)": -114.2, "PBE0-D3(BJ)": -109.7, "r²SCAN-D4": -103.3}, {"member": "MoCl4 + CH3C(O)OH → Mo(CH3C(O)O)Cl3 + HCl (MoCl4 as a triplet) (Mo(CH3C(O)O)Cl3 as a triplet)", "ωB97M-V": 7.9, "PW6B95-D3(BJ)": 16.1, "PBE0-D3(BJ)": 16.4, "r²SCAN-D4": 10.3}, {"member": "MoCl4 + CH3CH(CH3)OH → Mo(CH3CH(CH3)O)Cl3 + HCl (MoCl4 as a triplet) (Mo(CH3CH(CH3)O)Cl3 as a triplet)", "note": "Its own record has doubts.", "ωB97M-V": -14.7, "PW6B95-D3(BJ)": -6.9, "PBE0-D3(BJ)": -15.4, "r²SCAN-D4": -19.5}, {"member": "MoCl4 + CH3CH2OH → Mo(CH3CH2O)Cl3 + HCl (MoCl4 as a triplet) (Mo(CH3CH2O)Cl3 as a triplet)", "note": "Its own record has doubts.", "ωB97M-V": -11.0, "PW6B95-D3(BJ)": -3.1, "PBE0-D3(BJ)": -11.3, "r²SCAN-D4": -15.9}, {"member": "MoCl4 + CH3OH → Mo(CH3O)Cl3 + HCl (MoCl4 as a triplet) (Mo(CH3O)Cl3 as a triplet)", "ωB97M-V": -4.2, "PW6B95-D3(BJ)": 4.1, "PBE0-D3(BJ)": -4.2, "r²SCAN-D4": -9.5}, {"member": "MoCl4 + CH3SH → Mo(CH3S)Cl3 + HCl (MoCl4 as a triplet) (Mo(CH3S)Cl3 as a triplet)", "ωB97M-V": 25.9, "PW6B95-D3(BJ)": 20.4, "PBE0-D3(BJ)": 5.8, "r²SCAN-D4": 6.3}, {"member": "MoCl4 + GeH4 → MoHCl3 + GeH3Cl (MoCl4 as a triplet) (MoHCl3 as a triplet)", "ωB97M-V": 103.8, "PW6B95-D3(BJ)": 98.5, "PBE0-D3(BJ)": 96.6, "r²SCAN-D4": 101.7}, {"member": "MoCl4 + H2O2 → Mo(OOH)Cl3 + HCl (MoCl4 as a triplet) (Mo(OOH)Cl3 as a triplet)", "ωB97M-V": 0.9, "PW6B95-D3(BJ)": 8.0, "PBE0-D3(BJ)": 1.9, "r²SCAN-D4": -13.9}, {"member": "MoCl4 + HBr → MoBrCl3 + HCl (MoCl4 as a triplet) (MoBrCl3 as a triplet)", "ωB97M-V": 52.2, "PW6B95-D3(BJ)": 50.3, "PBE0-D3(BJ)": 45.9, "r²SCAN-D4": 48.9}, {"member": "MoCl4 + HCOOH → Mo(HCOO)Cl3 + HCl (MoCl4 as a triplet) (Mo(HCOO)Cl3 as a triplet)", "ωB97M-V": 14.5, "PW6B95-D3(BJ)": 22.8, "PBE0-D3(BJ)": 24.3, "r²SCAN-D4": 17.7}, {"member": "MoCl4 + HI → MoCl3I + HCl (MoCl4 as a triplet) (MoCl3I as a triplet)", "ωB97M-V": 56.2, "PW6B95-D3(BJ)": 50.9, "PBE0-D3(BJ)": 46.8, "r²SCAN-D4": 53.4}, {"member": "MoCl4 + HN(CH3)2 → Mo(N(CH3)2)Cl3 + HCl (MoCl4 as a triplet) (Mo(N(CH3)2)Cl3 as a triplet)", "ωB97M-V": 27.0, "PW6B95-D3(BJ)": 32.6, "PBE0-D3(BJ)": 24.6, "r²SCAN-D4": 24.8}, {"member": "MoCl4 + N2H4 → Mo(NH2NH)Cl3 + HCl (MoCl4 as a triplet) (Mo(NH2NH)Cl3 as a triplet)", "note": "Its own record has doubts.", "ωB97M-V": -29.0, "PW6B95-D3(BJ)": -20.3, "PBE0-D3(BJ)": -28.0, "r²SCAN-D4": -27.4}, {"member": "MoCl4 + PH3 → Mo(PH2)Cl3 + HCl (MoCl4 as a triplet) (Mo(PH2)Cl3 as a triplet)", "ωB97M-V": 93.6, "PW6B95-D3(BJ)": 87.3, "PBE0-D3(BJ)": 69.9, "r²SCAN-D4": 73.6}, {"member": "MoCl4 + Si2Cl6 → Mo(SiCl3)Cl3 + SiCl4 (MoCl4 as a triplet) (Mo(SiCl3)Cl3 as a triplet)", "ωB97M-V": 174.5, "PW6B95-D3(BJ)": 148.5, "PBE0-D3(BJ)": 165.2, "r²SCAN-D4": 170.6}, {"member": "MoCl4 + Si2H6 → MoHCl3 + SiH3SiH2Cl (MoCl4 as a triplet) (MoHCl3 as a triplet)", "ωB97M-V": 88.7, "PW6B95-D3(BJ)": 81.6, "PBE0-D3(BJ)": 80.2, "r²SCAN-D4": 87.7}, {"member": "MoCl4 + SiH(CH3)3 → MoHCl3 + SiCl(CH3)3 (MoCl4 as a triplet) (MoHCl3 as a triplet)", "ωB97M-V": 62.7, "PW6B95-D3(BJ)": 63.2, "PBE0-D3(BJ)": 56.7, "r²SCAN-D4": 66.5}, {"member": "MoCl4 + SiH2Cl2 → Mo(SiHCl2)Cl3 + HCl (MoCl4 as a triplet) (Mo(SiHCl2)Cl3 as a triplet)", "ωB97M-V": 147.6, "PW6B95-D3(BJ)": 135.6, "PBE0-D3(BJ)": 121.7, "r²SCAN-D4": 124.8}, {"member": "MoCl4 + SiH2Cl2 → MoHCl3 + SiHCl3 (MoCl4 as a triplet) (MoHCl3 as a triplet)", "ωB97M-V": 85.0, "PW6B95-D3(BJ)": 74.6, "PBE0-D3(BJ)": 76.5, "r²SCAN-D4": 84.4}, {"member": "MoCl4 + SiH2I2 → MoCl3I + SiH2ClI (MoCl4 as a triplet) (MoCl3I as a triplet)", "ωB97M-V": 62.8, "PW6B95-D3(BJ)": 49.8, "PBE0-D3(BJ)": 49.1, "r²SCAN-D4": 58.5}, {"member": "MoCl4 + SiH3N(CH3)2 → Mo(N(CH3)2)Cl3 + SiH3Cl (MoCl4 as a triplet) (Mo(N(CH3)2)Cl3 as a triplet)", "note": "Its own record has doubts.", "ωB97M-V": -13.6, "PW6B95-D3(BJ)": -11.2, "PBE0-D3(BJ)": -15.2, "r²SCAN-D4": -7.7}, {"member": "MoCl4 + SiH4 → Mo(SiH3)Cl3 + HCl (MoCl4 as a triplet) (Mo(SiH3)Cl3 as a triplet)", "ωB97M-V": 136.6, "PW6B95-D3(BJ)": 127.1, "PBE0-D3(BJ)": 112.5, "r²SCAN-D4": 116.8}, {"member": "MoCl4 + SiHCl3 → Mo(SiCl3)Cl3 + HCl (MoCl4 as a triplet) (Mo(SiCl3)Cl3 as a triplet)", "ωB97M-V": 159.0, "PW6B95-D3(BJ)": 145.2, "PBE0-D3(BJ)": 132.2, "r²SCAN-D4": 135.0}, {"member": "MoCl4 + Zn(C2H5)2 → Mo(C2H5)Cl3 + Zn(C2H5)Cl (MoCl4 as a triplet) (Mo(C2H5)Cl3 as a triplet)", "note": "Its own record has doubts.", "ωB97M-V": -12.6, "PW6B95-D3(BJ)": -17.9, "PBE0-D3(BJ)": -13.5, "r²SCAN-D4": -11.4}], "agreement": {"margin": 4.0, "all methods": {"on_each_member's_sign": {"agree": 23, "disagree": 2, "too_close_to_tell": 1}, "on_each_pair's_order": {"agree": 295, "disagree": 10, "too_close_to_tell": 20}}, "PW6B95-D3(BJ) against ωB97M-V": {"on_each_member's_sign": {"agree": 23, "disagree": 1, "too_close_to_tell": 2}, "on_each_pair's_order": {"agree": 307, "disagree": 0, "too_close_to_tell": 18}, "mean_difference": -2.1, "mean_absolute_difference_as_percent_of_the_mean_size": 13.1, "mean_absolute_difference_in_changes_between_members_as_percent_of_their_mean_size": 13.3}, "PBE0-D3(BJ) against ωB97M-V": {"on_each_member's_sign": {"agree": 25, "disagree": 0, "too_close_to_tell": 1}, "on_each_pair's_order": {"agree": 304, "disagree": 4, "too_close_to_tell": 17}, "mean_difference": -7.05, "mean_absolute_difference_as_percent_of_the_mean_size": 14.5, "mean_absolute_difference_in_changes_between_members_as_percent_of_their_mean_size": 14.4}, "r²SCAN-D4 against ωB97M-V": {"on_each_member's_sign": {"agree": 25, "disagree": 0, "too_close_to_tell": 1}, "on_each_pair's_order": {"agree": 302, "disagree": 5, "too_close_to_tell": 18}, "mean_difference": -5.1, "mean_absolute_difference_as_percent_of_the_mean_size": 11.8, "mean_absolute_difference_in_changes_between_members_as_percent_of_their_mean_size": 12.7}}}]}